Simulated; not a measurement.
{"formula": "HfRuC", "space_group": "P-62m", "property": "Bader charges", "method": {"name": "r²SCAN, with Bader's analysis of the density", "program": "our DFT code", "known_error": "In our tests on over 100 crystals, our DFT code's and VASP's mean charges of an element differed by 0.01 e in the median, and by about 0.3 e at most, in perchlorates, where our DFT code's match a calculation with all the electrons."}, "notes": ["Sites are numbered by element in the order of the structure's list, and are given only where an element's atoms differ by 0.05 e or more.", "A Bader charge is not an oxidation state: in a salt it's usually smaller, and in an alloy it also counts how the atoms share the space.", "Our own script averages the atoms' charges, and gives any maximum of the density on a bond between two like atoms of a non-metal or metalloid to those atoms.", "Electrons between the atoms, as in an electride, count as an atom's unless the density has a maximum there.", "The values leave out spin–orbit coupling."], "values": {"mean_charges_e": {"Hf": 1.83, "Ru": -0.38, "C": -1.46}, "charges_of_unlike_sites_e": {"C1": -0.99, "C2": -1.69}, "mean_basin_volumes_Å3": {"Hf": 11.4, "Ru": 14.8, "C": 10.9}}, "structure": {"cell": {"a": 6.274, "c": 3.268}, "sites": [["Hf", "3f", 0.4132, 0, 0], ["Ru", "3g", 0.7603, 0, 0.5], ["C", "1a", 0, 0, 0], ["C", "2d", "1/3", "2/3", 0.5]], "relaxed_in": "r²SCAN", "starting_structure": "a guess, made by putting other elements into a known structure and scaling its cell"}, "ground_state": {"method": "r²SCAN", "program": "our DFT code", "energy_above_hull_meV_per_atom": 385, "magnetic_order": "none"}, "run_times": {"this_property": ["Our DFT code, r²SCAN single point with Bader charges (9 atoms, 960 k-points): 34 s on 4 vCPUs (AMD EPYC)."]}}